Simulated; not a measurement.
{"property": "local vibrational modes of a defect", "host": "α-quartz SiO₂", "formula": "SiO2", "defect": "Al on a site of Si paired with Ge on a site of Si", "symbol": "Al_Si–Ge_Si", "charge": "-1", "space_group_of_the_host": "P3_221", "series": ["Local modes of Al on a site of Si paired with another defect, in α-quartz SiO₂", "Local modes of Al_Si–Ge_Si in α-quartz SiO₂, by charge", "Local modes of Al_Si–Ge_Si(-1) across hosts"], "method": "Every value is calculated by DFT, and not measured, in the plane-wave PAW program VASP 6.6.1, and is in the meta-GGA r²SCAN unless it's under another method's name. The cell has 72 sites, on the lattice of r²SCAN in our DFT code, with one mean-value k-point, a cutoff of 500 eV and the PAW files Al, Ge_d, O_GW_new and Si. Its charge has a uniform background, and its forces no correction for that. Each run began with a rough one in PBEsol, from neutral atoms, whose mismatch in charge can set off a BRMIX warning there. The form and spin that it starts from were the lowest at this charge in HSE06, in a search of many sites, shapes and spins in our DFT code, on an earlier build, in which this charge is stable for some Fermi levels. That leaves out states whose carrier spreads into the host's bands. Such a search misses a lower form in about 4% of cases. r²SCAN relaxed that start, and moved the light atom (Al#1) by ±0.02 Å along three axes. The other force constants began as the perfect supercell's in r²SCAN, with guessed springs for new bonds. Those that a local mode needs were then calculated, by further moves along it, until at least 95% of it lay along calculated moves. That analysis is by our own code. To compare methods, the screened hybrid HSE06 and the GGAs PBEsol and RPBE were each set to relax the defect in that cell, and to move it there along the highest of those modes, up to three (only the highest of a degenerate set), allowing for a small change in their shape. All keep that one lattice. Each method's own would change its values. There is no dispersion term, spin–orbit coupling, temperature or zero-point expansion of the lattice.", "lab_check": "For modes of heavier atoms, r²SCAN passed a check against 45 measured lines in semiconductors, with none in an oxide. It found no mode for one. Its harmonic values of the rest were 2.0% off on average and 9% at worst, and its changes between defects in one host were 8% off, with the right sign in 269 of the 270 that were over 3%. HSE06 was about 2% off, and PBEsol and RPBE 3 to 4% too low. Over both H and heavier atoms, 45 isotope shifts were 4.6% off. Most of the measured lines were read in abstracts, reviews and tables, and no mode in a gap of the host's bands was among them.", "known_error": "In 95 defects in oxides, nitrides and other crystals with wide gaps, a cell of about twice this size changed local modes by 0.5% on average and 2.6% at most, but for one that relaxed otherwise. A 2×2×2 k-mesh changed those of about 120 defects by 0.2% on average and 3% at most. Harder PAW files at 950 eV changed 115 defects' modes by 0.5% on average and 7% at most. Moving every atom changed three defects' by at most 0.2%. A mode near a band's edge can count as local in one cell and not in another, and one can be missed if it's weakly localised, above all in a gap, or if it lies mostly on a displaced neighbour. Under 1,000 cm⁻¹ HSE06's values, which come from its forces, are now and then rough. ", "definitions": "A local mode here lies outside the perfect crystal's phonon bands (over 1% above their top, or in a gap and 2.5% clear of them), and has at least 30% of its kinetic energy on the light atoms and their neighbours. The defect's other atoms may have modes of their own, which are given apart, and only where they were calculated and lie over 2% above the bands. The point group is that of the atoms within about 3 Å of the defect, to 0.05 Å. Modes that it makes degenerate are given as one, at their mean, since the cell's shape and its k-points can split them, and can lower the point group too. Wavenumbers are harmonic unless they're called anharmonic, and are for each element's commonest isotope. Whether a mode shows in infrared absorption or Raman scattering isn't calculated. A light atom's force constants and own wavenumbers are with every other atom held, along its three principal axes, and aren't lines of a spectrum. Its quartiles are those of the wavenumbers among which its kinetic energy along that axis is shared once all atoms move. Inside the host's bands these are rough, since they rest mostly on the perfect crystal's force constants, and are no sharp lines. A small v is a vacancy.", "structure_in_r²SCAN": {"shape": "One Al lies on a 4-fold site of Si, with 4 O at 1.73 to 1.74 Å. One Ge lies on a 4-fold site of Si, with 4 O at 1.69 to 1.75 Å. Those two atoms are 3.14 Å apart.", "point_group": "C1", "atoms_Å": {"Al#1": "0.000 0.000 0.000", "O#2": "1.625 0.154 0.573", "O#3": "-0.614 1.494 -0.622", "O#4": "-0.972 -0.598 1.307", "O#5": "-0.104 -1.107 -1.341", "Ge#6": "0.914 -2.344 -1.880"}, "largest_force_left_eV/Å": 0.007}, "electrons_in_r²SCAN": {"net_spin_μB": 0, "least_gap_within_one_spin_at_the_k_point_eV": 6.28, "energies_of_other_net_spins_above_it_unrelaxed_eV": {"2 μB": 6.47}}, "top_of_the_host's_phonon_bands_in_r²SCAN": "1226 cm⁻¹, from the force constants of a perfect cell of 144 sites. Those lack the long-range field of the longest longitudinal optical waves, which may lie higher, or in a gap. Without that field a gap among the optical bands can also close, and a mode in it then isn't listed.", "local_modes": [{"r²SCAN_wavenumber_cm⁻¹": 959, "degeneracy": 1, "lies": "in the gap between the host's phonon bands, from 861 to 1062 cm⁻¹", "motion": "It's mostly a motion of other atoms, with under a tenth of its kinetic energy on Al#1.", "shares_of_its_kinetic_energy": {"O#5": 0.77, "Ge#6": 0.08, "Al#1": 0.06}, "moves_for_a_longest_of_1": {"Al#1": "0.01 0.13 0.17", "O#3": "0.04 0.00 0.07", "O#4": "0.07 0.01 -0.02", "O#5": "0.39 -0.75 -0.53", "Ge#6": "-0.08 0.11 0.05"}, "changes_of_bonds_with_those_moves": {"Al#1–O#2": -0.12, "Al#1–O#4": -0.14, "Al#1–O#5": 1.07}, "isotopes_in_r²SCAN": [{"change": "¹⁸O in place of ¹⁶O at O#5", "wavenumber_cm⁻¹": 916, "shift_cm⁻¹": -43.1}], "by_method_cm⁻¹": {"r²SCAN": 959, "HSE06": 974, "PBEsol": 929, "RPBE": 912}, "methods'_range_as_%_of_their_mean": 6.5}], "light_atoms_in_r²SCAN": [{"atom": "Al#1", "neighbours_Å": {"O#2": 1.729, "O#3": 1.73, "O#4": 1.735, "O#5": 1.743}, "principal_axes": [{"axis": "-0.68 0.39 -0.62", "force_constant_eV/Å²": 34.4, "own_wavenumber_cm⁻¹": 589, "quartiles_cm⁻¹": [290, 590, 740]}, {"axis": "0.72 0.16 -0.68", "force_constant_eV/Å²": 30.6, "own_wavenumber_cm⁻¹": 555, "quartiles_cm⁻¹": [280, 540, 700]}, {"axis": "0.16 0.91 0.39", "force_constant_eV/Å²": 28.4, "own_wavenumber_cm⁻¹": 535, "quartiles_cm⁻¹": [200, 540, 630]}]}], "bonds_by_method_Å": {"mean from Al#1 to O#2, O#3, O#4 and O#5": {"r²SCAN": 1.734, "HSE06": 1.731, "PBEsol": 1.742, "RPBE": 1.748}}, "host_crystal": {"primitive_cell_Å": ["4.9192 0.0000 0.0000", "-2.4596 4.2602 0.0000", "0.0000 0.0000 5.4160"], "supercell_matrices": {"72 sites": [[-1, -2, -1], [1, 2, -1], [2, 0, -1]]}}, "run_times": ["r²SCAN relaxation, force constants and local modes, in VASP, in the small cell (72 atoms): 3,736 s on 16 vCPUs (AMD EPYC).", "HSE06 relaxation and displacements, in VASP, in the small cell (72 atoms): 1,732 s on 16 vCPUs (AMD EPYC).", "PBEsol relaxation and displacements, in VASP, in the small cell (72 atoms): 241 s on 16 vCPUs (AMD EPYC).", "RPBE relaxation and displacements, in VASP, in the small cell (72 atoms): 306 s on 16 vCPUs (Intel Xeon).", "r²SCAN single point at another spin, in VASP, in the small cell (72 atoms): 158 s on 16 vCPUs (AMD EPYC)."]}